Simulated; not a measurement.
{"property": "segregation of a dopant, solute or vacancy to a planar fault", "host": "BAs", "host_structure": "zinc-blende", "fault": "coherent twin boundary on (1 1 1)", "guest": "Y on a site of B, neutral", "series": ["Guests on sites of B at the coherent twin boundary on (1 1 1) in zinc-blende BAs"], "definition": "A segregation energy is that of the cell with the guest at a site, less that with it at the reference, 7.3 Å from the fault's middle. A negative one means that the fault binds the guest. The twin is a rotated one, which keeps the crystal's polarity. The record is for this charge alone, which needn't be the stable one.", "method": "r²SCAN in VASP 6.6.1, with plane waves and PAW, in a fixed periodic cell of 288 sites, in which the faults lie 17 Å apart and the guest 11.7 Å from its images. The learned potential PET-MAD, which knows no charge, relaxed 24 starts, with the guest or its neighbours pushed off each site. r²SCAN relaxed every atom, from each ideal site and from a form off it, and from six pushes of the guest or a neighbour, shaken and without symmetry. It took the PAW files As, B and Y_sv, and our own optimiser moved the atoms. Any Bader charges are critic2's, on VASP's grid, and any moments are within the PAW spheres. The plane waves had a cutoff of 400 eV, with Gaussian smearing of 0.01 eV, and energies are taken to zero width. The k-mesh was 2×2×1, shifted off Γ. Each final structure was run with and without spin, unless it had closed shells and a gap of over 0.4 eV, and the lower state kept. HSE06 and PBEsol repeated the main sites as single points on r²SCAN's structures, at 400 and 400 eV. The structures were scaled by 0.998 for PBEsol, which brings the pure host to that functional's own volume. HSE06 began from r²SCAN's spin, at the one k-point (¼, ¼, ¼) and with a coarser grid for the orbitals, and its energies add r²SCAN's change from those to its own mesh and grid. There is no spin–orbit coupling, and no vibration or temperature. Neighbours are listed out to 2.53 Å, or to 1.22 times the nearest one's distance if that is more. The clean fault's and the perfect crystal's values are from smaller cells, with their own meshes and cutoffs.", "known_errors": "No segregation energy has been checked against a measurement. Wider or longer cells moved ten guests' energies by 0.003 eV (3%) on average, and at most by 0.019. A search with about three times the starts, and harder shakes, changed one of 32 cases drawn at random by over 0.01 eV: an interstitial H, by 0.08. None of those guests had a lone pair. Any checks and tests that are quoted were made in another program, our DFT code, on like cells. On 33 cases in semiconductors, the two programs' segregation energies differed on average by 0.005 eV (2%) in r²SCAN and 0.004 (2%) in HSE06, and at most by 0.04 of 1.5 eV.", "segregation_energy_on_the_site_nearest_the_fault's_middle_eV": {"r2SCAN": 0.014, "HSE06": 0.037, "PBEsol": 0.048}, "lowest_site_near_the_fault": {"height_ang": 1.74, "segregation_energy_eV": {"r2SCAN": -0.233, "HSE06": -0.214, "PBEsol": -0.2}}, "relaxation_volume_at_the_reference_from_the_cell's_pressure_r2SCAN_ang3": 25.3, "clean_fault_r2SCAN": {"energy_mJ_per_m2": 15.7, "expansion_along_the_normal_ang": 0.021, "volume_for_each_site_ang3": 13.73}, "perfect_crystal_r2SCAN": {"space_group": "F-43m (216)", "unstrained_cell_to_which_the_indices_refer": {"a_ang": 4.787, "b_ang": 4.787, "c_ang": 4.787, "alpha": 90.0, "beta": 90.0, "gamma": 90.0}, "bulk_modulus_at_fixed_shape_and_sites_GPa": 142, "unstrained_gap_on_its_own_denser_mesh_eV": 1.4}, "structures_r2SCAN": {"about": "The atoms are those nearest the guest, in Å from it, with z along the fault's normal.", "cell_ang": [[10.154, -5.862, 0.0], [0.0, 11.725, 0.0], [0.0, 0.0, 33.204]], "at_a_height_of_-1.05_ang": ["Y 0.000 0.000 0.000", "As -1.049 0.606 2.182", "As 1.115 1.773 -1.379", "As -0.978 -1.853 -1.379", "B 2.597 0.547 -0.500", "B 0.824 -2.523 -0.500", "As -2.403 1.387 -1.074", "B 0.802 1.517 2.444", "B -0.913 -1.453 2.444", "As 2.507 0.526 1.657", "As 0.798 -2.435 1.657", "As 2.533 -1.463 -1.177", "B 0.896 3.554 -0.456", "B -2.630 -2.553 -0.456", "B 2.506 -1.447 2.339", "B 0.914 1.514 -3.365", "B -0.854 -1.549 -3.365"], "at_the_reference": ["Y 0.000 0.000 0.000", "As 1.183 1.780 -1.296", "As -0.950 -1.913 -1.296", "As -0.983 0.566 2.230", "B 0.825 -0.477 2.530", "B 2.625 0.536 -0.402", "B 0.848 -2.541 -0.402", "As -2.388 1.378 -0.994", "As 2.533 0.517 1.734", "As 0.818 -2.453 1.734", "As 2.558 -1.477 -1.080", "B 0.922 3.544 -0.355", "B -2.609 -2.571 -0.355", "B -2.638 -0.530 2.551", "B -0.860 2.549 2.551", "B 0.941 1.496 -3.275", "B -0.825 -1.563 -3.275"]}, "run_times": ["r²SCAN relaxation of the perfect crystal, in VASP (2 atoms): 78 s on 16 vCPUs (AMD EPYC).", "r²SCAN relaxation of a fault, with single points of it and of the perfect crystal, in VASP (24 atoms): 210 s on 32 vCPUs (AMD EPYC).", "a search of a guest's sites and forms on the learned potential PET-MAD (288 atoms): 202 s on 16 vCPUs (Intel Xeon).", "r²SCAN runs of the wide cell without a guest, in VASP, 2 runs (288 atoms): 1,042 to 4,587 s each on 32 vCPUs (AMD EPYC, Intel Xeon).", "r²SCAN relaxation and single point of a guest at one site, in VASP, 48 runs (288 atoms): 3,466 to 14,455 s each on 32 vCPUs (AMD EPYC, Intel Xeon).", "HSE06 single points on r²SCAN's structures, in VASP, 3 runs (288 atoms): 5,102 to 7,495 s each on 32 vCPUs (AMD EPYC).", "PBEsol search for the perfect crystal's volume, in VASP (2 atoms): 12 s on 16 vCPUs (AMD EPYC).", "PBEsol single points on r²SCAN's structures, in VASP, 3 runs (288 atoms): 429 to 763 s each on 32 vCPUs (AMD EPYC, Intel Xeon)."]}